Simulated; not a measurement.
{"formula": "Y3Pd8In", "space_group": "R3m", "property": "Bader charges", "method": {"name": "r²SCAN, with Bader's analysis of the density", "program": "our DFT code", "known_error": "In our tests on over 100 crystals, our DFT code's and VASP's mean charges of an element differed by 0.01 e in the median, and by about 0.3 e at most, in perchlorates, where our DFT code's match a calculation with all the electrons."}, "notes": ["Sites are numbered by element in the order of the structure's list, and are given only where an element's atoms differ by 0.05 e or more.", "A Bader charge is not an oxidation state: in a salt it's usually smaller, and in an alloy it also counts how the atoms share the space.", "Our own script averages the atoms' charges, and gives any maximum of the density on a bond between two like atoms of a non-metal or metalloid to those atoms.", "Electrons between the atoms, as in an electride, count as an atom's unless the density has a maximum there."], "values": {"mean_charges_e": {"Y": 1.72, "Pd": -0.67, "In": 0.24}, "charges_of_unlike_sites_e": {"Pd1": -0.57, "Pd2": -0.75, "Pd3": -0.7, "Pd4": -0.66}, "mean_basin_volumes_Å3": {"Y": 15.4, "Pd": 19.3, "In": 20.6}}, "structure": {"cell": {"a": 5.381, "c": 26.433}, "sites": [["Y", "3a", 0, 0, 0], ["Y", "3a", 0, 0, 0.1295], ["Y", "3a", 0, 0, 0.5163], ["Pd", "3a", 0, 0, 0.3182], ["Pd", "3a", 0, 0, 0.8182], ["Pd", "9b", 0.166, 0.834, 0.4026], ["Pd", "9b", 0.1678, 0.8322, 0.9012], ["In", "3a", 0, 0, 0.6394]], "relaxed_in": "r²SCAN", "starting_structure": "a guess, made by putting other elements into a known structure and scaling its cell"}, "ground_state": {"method": "r²SCAN", "program": "our DFT code", "energy_above_hull_meV_per_atom": 122, "magnetic_order": "none"}, "run_times": {"this_property": ["Our DFT code, r²SCAN single point with Bader charges (12 atoms, 500 k-points): 53 s on 4 vCPUs (AMD EPYC)."]}}